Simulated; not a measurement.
{"formula": "CaPt3Al5", "space_group": "Pnma", "property": "plasma frequency and Fermi velocity", "method": {"name": "r²SCAN", "program": "The DFT code and BoltzTraP2 26.3.1", "known_error": "In our tests on 28 metals, its plasma frequencies missed the measured ones by 13% in the median and were mostly too high, most of all in the magnets Fe and FeSn, at 1.7 and 2.6 times the measured."}, "notes": ["BoltzTraP2 interpolated the bands from 2860 irreducible k-points. The sums over the Fermi surface are at 300 K, without spin–orbit coupling. The plasma frequency is Drude's, unscreened. All electrons are taken to have one mean free path λ, which isn't calculated. Correlations that make electrons heavier are left out."], "values": {"plasma_frequency_eV": 4.06, "rms_fermi_velocity_1e5_m_per_s": 5.79, "resistivity_times_mean_free_path_1e-16_ohm_m2": 18.2, "lowest_plasma_frequency_eV": 2.98, "highest_plasma_frequency_eV": 5.44, "resistivity_times_mean_free_path_along_best_axis_1e-16_ohm_m2": 10.6, "resistivity_times_mean_free_path_along_worst_axis_1e-16_ohm_m2": 34.1}, "structure": {"cell": {"a": 20.479, "b": 4.099, "c": 7.376}, "sites": [["Ca", "4c", 0.1396, 0.25, 0.1192], ["Pt", "4c", 0.2405, 0.25, 0.6216], ["Pt", "4c", 0.4155, 0.25, 0.92], ["Pt", "4c", 0.4269, 0.25, 0.3366], ["Al", "4c", 0.0169, 0.25, 0.3845], ["Al", "4c", 0.1187, 0.25, 0.6457], ["Al", "4c", 0.2909, 0.25, 0.9318], ["Al", "4c", 0.2992, 0.25, 0.3142], ["Al", "4c", 0.4922, 0.25, 0.6294]], "relaxed_in": "r²SCAN", "starting_structure": "a guess, made by putting other elements into another crystal's structure, and relaxing or resizing it with learned potentials"}, "ground_state": {"method": "r²SCAN", "program": "dft", "energy_above_hull_meV_per_atom": 0, "magnetic_order": "none"}, "notes_on_the_results": {"notes": ["The plasma frequency is 5.44 eV along b, 3.32 along c and 2.98 along a, with a root mean square of 4.06. On their own k-mesh, these sums have 0.32 states per eV and atom at the Fermi level.", "The resistivity times λ is 10.6 × 10⁻¹⁶ Ω m² along b, 24.7 along c and 34.1 along a, with a harmonic mean of 18.2."]}, "run_times": {"this_property": ["r²SCAN single point with band energies, 18 runs (36 atoms, 80 k-points): from 33 s (bands at 36 k-points) to 3.8 min (bands at 477 k-points) on 16 vCPUs, summing to 34 min.", "BoltzTraP2, band interpolation and Boltzmann transport, 6 runs (36 atoms): from 4 s (18 bands, 36 irreducible k-points) to 80 s (20 bands, 2,860 irreducible k-points) on 4 vCPUs (AMD EPYC), summing to 1.9 min.", "Together these used 9.1 vCPU-hours."]}}